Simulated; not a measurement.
{"material": "Pnma CaMnO₃(010) on R-3 ZnSnF₆(01-12)", "family": "junctions of semiconductors and insulators", "design": {"substrate": "ZnSnF6", "film": "CaMnO3", "fit": 1}, "method": "One abrupt interface between two stoichiometric slabs in vacuum, at 0 K, with the film strained to the substrate. Indices are on the axes of each space group's standard setting. Each crystal was relaxed beforehand in r²SCAN+rVV10 in VASP. The learned potential PET-MAD ranked its faces and endings, and with D3 chose the arrangement, and but for magnetic metals and some other magnets set the film's thinning and inner displacements and each slab's far face, which DFT holds as they are. r²SCAN+rVV10 in our DFT code (PAW, 480 eV, dipole correction) relaxed up to 6 Å on each side of the interface, and the same atoms of each slab alone, for up to three pairs of endings. The values are those of the pair with the highest work of separation less the cost of its two cuts, which is the potential's less what the bare slabs gain in DFT. Band edges are those of the unstrained bulk crystals in HSE06, plus any spin–orbit shift from r²SCAN in VASP, lined up by the atoms' potentials in each slab's middle, and followed to the interface along any field there.", "check_against_measurements": {"summary": "The valence offsets were compared with published measurements on 103 pairs, whatever face was measured, and the conduction offsets on 40, many of them derived from measured gaps. They were 0.91 and 0.93 eV off (root mean square). Half of the valence offsets were within 0.38 eV, but 19 missed by over 1 eV, and the worst by 3.9 eV. Sorted afterwards, those with a face that is said to be made neutral by a partly filled plane, or with a warning of a field, did no better than predicting no change, and those with a gap of over 6 eV were about 1.2 eV off. The work and the dipole are unchecked. About a fifth of the library was added after this comparison: most of its magnets, ordered alloys and semimetals, every crystal of over 24 atoms, and those with Pr, Nd or a noble gas.", "properties": {"valence offset": {"bar": "missed, with a mean error in a change of 0.92 eV, against a bar of 0.35 and 1.76 for predicting no change", "least_change_taken_as_resolved": "0.95 eV"}, "conduction offset": {"bar": "missed, with a mean error in a change of 0.70 eV, against a bar of 0.35 and 1.42 for predicting no change", "least_change_taken_as_resolved": "0.95 eV"}}}, "known_limit": "Our DFT code often warns that a k-mesh, which is shifted off Γ, lacks the crystal's symmetry. For 107 bulk crystals with that warning, the HSE06 gaps were within 0.1 eV of VASP's. Its effect on the slabs is untested.", "warnings": ["Real CaMnO₃ has another antiferromagnetic order than this one.", "HSE06 can miss a magnet's gap by over 1 eV. It makes those of iron(III)'s and chromium(III)'s oxides too wide, and those of manganese(II)'s compounds too narrow.", "Nothing tests how far the two crystals would react in time, or whether this interface could be grown. Other faces, endings or oxygen contents can give very different values."], "caution": "Some of these results are doubtful; see the notes after them.", "substrate": {"formula": "ZnSnF6", "space_group": "R-3", "lattice_lengths_A": [5.0, 5.0, 13.991], "face": "(01-12)", "cells_in_the_ending": 1, "outer_planes_before_relaxing": "F, F₂ at 1.3 Å, ZnSn at 1.8 Å, F₂ at 2.4 Å (the cut goes through a plane of F₂, and leaves it partly filled, with F)", "on_the_relaxed_bare_face": "each element's outermost atom lies at a depth of 0.0 Å for F, 1.7 Å for Sn and 2.0 Å for Zn", "hse06_gap_eV": 6.33, "r2scan_rvv10_gap_without_spin_orbit_coupling_eV": 4.55, "spin_orbit_coupling_included": true, "bare_ionisation_energy_eV": 11.96, "bare_electron_affinity_eV": 5.64}, "film": {"formula": "CaMnO3", "space_group": "Pnma", "lattice_lengths_A": [5.281, 7.41, 5.243], "face": "(010)", "cells_in_the_ending": 1, "outer_planes_before_relaxing": "Mn₂O₂, O₂ at 0.5 Å, Ca₂O₂ at 2.1 Å", "on_the_relaxed_bare_face": "each element's outermost atom lies at a depth of 0.0 Å for O, 0.4 Å for Mn and 2.0 Å for Ca", "space_group_note": "The group is that without the spins. The cell was relaxed in a magnetic order of lower symmetry.", "note": "The lattice lengths are the unstrained crystal's, and the bare levels the strained film's.", "hse06_gap_eV": 1.91, "r2scan_rvv10_gap_without_spin_orbit_coupling_eV": 1.12, "spin_orbit_coupling_included": false, "bare_ionisation_energy_eV": 8.27, "bare_electron_affinity_eV": 6.36}, "fit": "1 cell of CaMnO₃(010) on 1 of ZnSnF₆(01-12), with [001] along [2-1-10], in 27.4 Å² and 100 atoms; the film is strained by +3.9% and −4.6% in the plane and +0.8% along its normal", "values": {"valence_offset_eV": 1.95, "conduction_offset_eV": -2.46, "work_of_separation_J_per_m2": 0.87, "shortest_distance_across_A": 1.87, "interface_dipole_eV": -1.74, "alignment": "straddling (type I), with the lower conduction edge in CaMnO₃ and the higher valence edge in CaMnO₃"}, "standard_errors": {}, "definitions": {"valence_offset_eV": "The film's valence edge less the substrate's.", "conduction_offset_eV": "The film's conduction edge less the substrate's.", "work_of_separation_J_per_m2": "The energy to part the interface into two relaxed slabs, with the film still strained.", "shortest_distance_across_A": "The shortest distance between an atom of the substrate and one of the film.", "interface_dipole_eV": "How far joining raises the film's levels against the substrate's, from where a common vacuum level puts them."}, "search": ["the learned potential PET-MAD, with D3's dispersion, relaxed 32 placings of 2 pairs of endings, and has a work of separation of 0.66 J/m² for this one", "ZnSnF₆ ends, before relaxing and in one cell of its face, in F, F₂ at 1.3 Å, ZnSn at 1.8 Å, F₂ at 2.4 Å (the cut goes through a plane of F₂, and leaves it partly filled, with F)", "CaMnO₃ ends, before relaxing and in one cell of its face, in Mn₂O₂, O₂ at 0.5 Å, Ca₂O₂ at 2.1 Å", "the potential has no spin, and was given Ge in place of Mn"], "other_endings": ["in the same DFT with CaMnO₃ ending in Ca₂O₂, Mn₂O₂ at 1.7 Å, O₂ at 2.1 Å, which ranks 0.57 J/m² behind: valence offset +5.61 eV, conduction offset +1.19 eV, dipole −1.52 eV and work of separation 0.47 J/m², with a bare ionisation energy of 4.83 eV for CaMnO₃ and Ca–F nearest across (its joined cell's furthest atom, of F, moved 0.30 Å; less sure, for a field in a slab, charge in r²SCAN's own bands and states deep in a bare slab's gap)"], "bonding": "shortest distance across 1.87 Å (Mn–F, the film's atom first); contacts within 1.17 times their covalent radii and 0.7 Å of both atoms' shortest: Mn–F 7.3 per nm² at 1.87–2.16 Å, O–Zn 3.6 per nm² at 2.02 Å", "magnetism": ["bulk CaMnO₃ is antiferromagnetic, with 2.7 µB on Mn, which came lowest from 4 collinear starts in VASP's r²SCAN before it was relaxed, by 2 meV for each magnetic atom; longer and non-collinear orders weren't tried, and the real crystal's may differ", "in our DFT code's spheres, which differ from VASP's, its magnetic atoms nearest the interface have 2.4 µB on Mn, against 2.4 µB on Mn at the bare face; inside the slab they have 2.4 µB on Mn", "CaMnO₃'s cells are counted as magnetic ones, and its slab's moments needn't cancel", "with spins started as in the bulk, the joined cell has 0.0 µB, and its parts 0.0"], "moments_of_the_structures_atoms_bohr_magnetons": [0.0, -0.0, -0.0, -0.0, 0.0, -0.0, -0.0, -0.0, -0.0, -0.0, -0.0, 0.0, -0.0, -0.0, -0.0, -0.0, -0.0, -0.0, -0.0, 0.0, 0.0, -0.0, -0.0, -0.0, 0.0, 0.0, 0.0, -0.0, 0.0, -0.0, -0.0, 0.0, 0.0, -0.0, 0.0, 0.0, 0.0, 0.0, -0.0, 0.01, -0.0, -0.0, -0.04, -0.04, -0.04, -0.04, -2.44, -2.44, -0.03, -0.03, 0.0, 0.0, -0.01, -0.01, 0.04, 0.04, 2.45, 2.45, 0.04, 0.04, -0.0, -0.0, 0.0, 0.0, -0.04, -0.05, -2.44, -2.44, -0.05, -0.04, 0.0, 0.0, -0.0, -0.0, 0.04, 0.05, 2.44, 2.44, 0.05, 0.04, -0.0, -0.0, -0.0, -0.01, -0.05, -0.04, -2.43, -2.42, -0.04, -0.04, 0.0, 0.0, -0.02, 0.01, 0.09, 0.09, 2.36, 2.45, 0.01, 0.05], "structure": {"cell_A": [[5.0, 0.0, 0.0], [0.0, 5.485, 0.0], [0.0, 0.0, 53.76]], "symbols": "F F F Zn Sn F F F F F F Zn Sn F F F F F F Zn Sn F F F F F F Zn Sn F F F F F F Zn Sn F F F Ca Ca O O O O Mn Mn O O Ca Ca O O O O Mn Mn O O Ca Ca O O O O Mn Mn O O Ca Ca O O O O Mn Mn O O Ca Ca O O O O Mn Mn O O Ca Ca O O O O Mn Mn O O", "substrate_atoms": 40, "positions_from_the_learned_potential_A": [[3.21, 4.76, 6.5], [1.49, 2.9, 7.75], [0.85, 0.16, 7.81], [0.01, 1.8, 8.44], [2.48, 4.57, 8.24], [4.04, 3.46, 8.83], [3.37, 0.79, 8.84], [1.83, 4.37, 10.12], [0.79, 1.62, 10.26], [4.13, 5.19, 11.49], [3.41, 2.42, 11.5], [2.5, 4.13, 12.05], [5.0, 1.39, 12.05], [1.61, 0.37, 12.59], [0.87, 3.08, 12.6], [4.26, 1.16, 13.87], [3.24, 3.89, 13.91], [1.63, 1.98, 15.18], [0.89, 4.69, 15.19], [5.0, 0.93, 15.73], [2.5, 3.67, 15.73], [4.11, 2.65, 16.27], [3.37, 5.36, 16.28], [1.76, 3.44, 17.55], [0.74, 0.69, 17.59], [4.13, 4.26, 18.87], [3.39, 1.48, 18.87], [2.49, 3.21, 19.37], [0.0, 0.46, 19.39], [1.58, 4.9, 19.99], [0.89, 2.13, 19.99], [4.25, 0.23, 21.23], [3.26, 3.01, 21.29], [1.65, 1.02, 22.51], [0.95, 3.82, 22.7], [5.0, 0.01, 23.06], [2.55, 2.7, 23.08], [4.12, 1.65, 23.65], [3.45, 4.35, 23.76], [1.61, 2.23, 24.74], [3.74, 1.78, 47.12], [1.22, 4.53, 47.12], [3.53, 4.9, 47.26], [1.43, 2.15, 47.26], [4.73, 3.2, 45.6], [0.23, 0.46, 45.6], [3.73, 4.82, 45.4], [1.22, 2.08, 45.4], [2.73, 0.98, 45.13], [2.23, 3.72, 45.13], [3.65, 2.37, 43.49], [1.3, 5.12, 43.49], [4.04, 4.75, 43.5], [0.92, 2.01, 43.5], [2.25, 3.68, 41.89], [2.7, 0.94, 41.89], [1.23, 2.09, 41.63], [3.73, 4.83, 41.63], [0.2, 0.5, 41.36], [4.75, 3.24, 41.36], [3.81, 1.84, 39.76], [1.15, 4.58, 39.76], [3.41, 4.93, 39.76], [1.55, 2.19, 39.76], [4.75, 3.24, 38.16], [0.2, 0.5, 38.16], [3.73, 4.83, 37.89], [1.23, 2.09, 37.89], [2.7, 0.94, 37.62], [2.25, 3.68, 37.62], [3.65, 2.35, 36.03], [1.31, 5.09, 36.02], [4.05, 4.74, 36.03], [0.9, 2.0, 36.03], [2.25, 3.68, 34.42], [2.7, 0.94, 34.43], [1.23, 2.09, 34.16], [3.73, 4.83, 34.16], [0.2, 0.5, 33.89], [4.75, 3.24, 33.89], [3.81, 1.84, 32.29], [1.15, 4.58, 32.29], [3.41, 4.93, 32.29], [1.55, 2.19, 32.29], [4.76, 3.25, 30.69], [0.2, 0.51, 30.7], [3.73, 4.85, 30.41], [1.22, 2.1, 30.4], [2.71, 0.98, 30.16], [2.25, 3.73, 30.15], [3.63, 2.37, 28.47], [1.33, 5.12, 28.46], [4.07, 4.81, 28.57], [0.9, 2.02, 28.54], [2.33, 3.72, 26.89], [2.62, 0.95, 26.9], [1.18, 2.13, 26.66], [3.79, 4.86, 26.74], [0.19, 0.42, 26.29], [4.74, 3.2, 26.46]], "relaxed_positions_A": [[3.21, 4.76, 6.5], [1.49, 2.9, 7.75], [0.85, 0.16, 7.81], [0.01, 1.8, 8.44], [2.48, 4.57, 8.24], [4.04, 3.46, 8.83], [3.37, 0.79, 8.84], [1.83, 4.37, 10.12], [0.79, 1.62, 10.26], [4.13, 5.19, 11.49], [3.41, 2.42, 11.5], [2.5, 4.13, 12.05], [5.0, 1.39, 12.05], [1.61, 0.37, 12.59], [0.87, 3.08, 12.6], [4.26, 1.16, 13.87], [3.24, 3.89, 13.91], [1.63, 1.98, 15.18], [0.89, 4.69, 15.19], [5.0, 0.93, 15.73], [2.5, 3.67, 15.73], [4.11, 2.65, 16.27], [3.37, 5.36, 16.28], [1.76, 3.44, 17.55], [0.74, 0.69, 17.59], [4.13, 4.26, 18.87], [3.39, 1.48, 18.87], [2.51, 3.21, 19.34], [0.0, 0.46, 19.44], [1.62, 4.91, 19.91], [0.87, 2.18, 19.92], [4.34, 0.22, 21.27], [3.3, 3.17, 21.22], [1.66, 1.03, 22.2], [0.94, 3.87, 22.79], [5.26, 0.07, 23.58], [2.52, 2.66, 22.91], [4.1, 1.66, 23.44], [3.29, 4.19, 24.02], [1.55, 1.79, 24.41], [3.68, 1.27, 46.5], [1.16, 4.01, 46.5], [3.47, 4.38, 46.64], [1.37, 1.64, 46.64], [4.67, 2.68, 44.98], [0.17, -0.06, 44.97], [3.67, 4.3, 44.78], [1.17, 1.56, 44.78], [2.67, 0.46, 44.51], [2.17, 3.21, 44.51], [3.59, 1.86, 42.87], [1.25, 4.6, 42.87], [3.98, 4.23, 42.88], [0.86, 1.49, 42.88], [2.2, 3.17, 41.27], [2.64, 0.42, 41.27], [1.17, 1.58, 41.01], [3.67, 4.32, 41.01], [0.14, -0.01, 40.74], [4.7, 2.73, 40.74], [3.75, 1.32, 39.14], [1.09, 4.06, 39.14], [3.35, 4.42, 39.14], [1.49, 1.67, 39.14], [4.7, 2.73, 37.54], [0.14, -0.01, 37.54], [3.67, 4.32, 37.27], [1.17, 1.57, 37.27], [2.64, 0.42, 37.0], [2.2, 3.17, 37.0], [3.59, 1.83, 35.41], [1.25, 4.57, 35.4], [3.99, 4.22, 35.4], [0.85, 1.48, 35.4], [2.2, 3.17, 33.8], [2.64, 0.42, 33.81], [1.17, 1.58, 33.54], [3.67, 4.32, 33.54], [0.14, -0.01, 33.27], [4.7, 2.73, 33.27], [3.75, 1.32, 31.67], [1.09, 4.06, 31.67], [3.35, 4.42, 31.67], [1.49, 1.67, 31.67], [4.68, 2.74, 30.08], [0.16, -0.0, 30.1], [3.67, 4.35, 29.82], [1.16, 1.6, 29.83], [2.67, 0.47, 29.57], [2.18, 3.21, 29.54], [3.56, 1.89, 27.93], [1.28, 4.64, 27.93], [4.04, 4.32, 27.94], [0.8, 1.46, 27.99], [2.2, 3.15, 26.49], [2.6, 0.38, 26.42], [1.13, 1.71, 26.23], [3.71, 4.37, 26.13], [0.12, -0.04, 25.59], [4.66, 2.72, 25.96]], "largest_force_eV_per_A": 0.021}, "notes_on_the_results": {"warnings": ["ZnSnF₆'s bare levels, and so the dipole, are those of its partly filled plane, and may be far from a real surface's. So may the line-up, where the crystals hardly bond.", "Alone, the slab of CaMnO₃ has states deep in its gap, as a face that isn't fully reconstructed does. Its bare levels, the dipole and the work may therefore be far from a real surface's, and so may the line-up where the crystals hardly bond."]}, "run_times": ["structure search with the learned potential PET-MAD and D3 (100 atoms): 293 s on 16 vCPUs (AMD EPYC).", "r²SCAN+rVV10 potentials and edges of a bulk crystal in our DFT code, 2 runs (8 to 20 atoms): 4 to 11 s each on 16 vCPUs (AMD EPYC).", "HSE06 band edges of a bulk crystal in our DFT code, 2 runs (8 to 20 atoms): 13 to 27 s each on 16 vCPUs (AMD EPYC).", "r²SCAN+rVV10 relaxation of a slab in our DFT code, 7 runs (40 to 100 atoms): 91 to 2,287 s each on 16 vCPUs (AMD EPYC, Intel Xeon).", "r²SCAN+rVV10 single point of a slab in our DFT code, 5 runs (40 to 100 atoms): 22 to 386 s each on 16 vCPUs (Intel Xeon)."]}